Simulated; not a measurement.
{"property": "segregation of a dopant, solute or vacancy to a planar fault", "host": "SiC", "host_structure": "4H", "fault": "triple Shockley stacking fault (5,3) on (0 0 0 1)", "guest": "O on a site of C, neutral", "series": ["Guests on sites of C at the triple Shockley stacking fault (5,3) on (0 0 0 1) in 4H-SiC"], "definition": "A segregation energy is that of the cell with the guest at a site, less that with it at the reference, 13.5 Å from the fault's middle. A negative one means that the fault binds the guest. The fault's numbers are Zhdanov's, counted towards the Si face. The record is for this charge alone, which needn't be the stable one. The perfect crystal has two unlike sites, and the reference is the lower, which is cubic. Far from the fault the hexagonal one lies 0.147 eV higher in r²SCAN, and that much of such a site's energy isn't the fault's doing.", "method": "r²SCAN in VASP 6.6.1, with plane waves and PAW, in a fixed periodic cell of 288 sites, in which the faults lie 30 Å apart and the guest 10.7 Å from its images. The learned potential PET-MAD, which knows no charge, relaxed 24 starts, with the guest or its neighbours pushed off each site. r²SCAN relaxed every atom, from each ideal site, and from six pushes of the guest or a neighbour, shaken and without symmetry. It took the PAW files C, Si and O, and our own optimiser moved the atoms. Any Bader charges are critic2's, on VASP's grid, and any moments are within the PAW spheres. The plane waves had a cutoff of 500 eV, with Gaussian smearing of 0.01 eV, and energies are taken to zero width. The k-mesh was 2×2×1, shifted off Γ. Each final structure was run with and without spin, unless it had closed shells and a gap of over 0.4 eV, and the lower state kept. HSE06 and PBEsol repeated the main sites as single points on r²SCAN's structures, at 500 and 500 eV. The structures were scaled by 1.001 for PBEsol, which brings the pure host to that functional's own volume. HSE06 began from r²SCAN's spin, at the one k-point (¼, ¼, ¼) and with a coarser grid for the orbitals, and its energies add r²SCAN's change from those to its own mesh and grid. There is no spin–orbit coupling, and no vibration or temperature. Neighbours are listed out to 2.30 Å, or to 1.22 times the nearest one's distance if that is more. The clean fault's and the perfect crystal's values are from smaller cells, with their own meshes and cutoffs.", "known_errors": "No segregation energy has been checked against a measurement. Wider or longer cells moved ten guests' energies by 0.003 eV (3%) on average, and at most by 0.019. A search with about three times the starts, and harder shakes, changed one of 32 cases drawn at random by over 0.01 eV: an interstitial H, by 0.08. None of those guests had a lone pair. Any checks and tests that are quoted were made in another program, our DFT code, on like cells. On 33 cases in semiconductors, the two programs' segregation energies differed on average by 0.005 eV (2%) in r²SCAN and 0.004 (2%) in HSE06, and at most by 0.04 of 1.5 eV.", "doubts": ["Some of these results are doubtful; see the notes after them."], "agreement": "The methods agree on the sign. They span 0.367, or 214% of their mean size.", "lowest_site_near_the_fault": {"height_ang": -4.09}, "sites": [{"height_ang": 0.94, "r2SCAN": {"without_the_guest": {"stacking": "cubic", "neighbours_ang": "4 Si at 1.885"}, "neighbours_ang": "2 Si at 1.874, 1 Si at 1.878", "move_off_the_site_ang": 0.28, "bader_charge_e": -1.7, "gap_on_a_mesh_that_misses_the_band_edges_eV": 0.38}}, {"height_ang": -1.58, "r2SCAN": {"without_the_guest": {"stacking": "cubic", "neighbours_ang": "3 Si at 1.883, 1 Si at 1.888"}, "neighbours_ang": "1 Si at 1.881, 2 Si at 1.891", "move_off_the_site_ang": 0.28, "bader_charge_e": -1.7, "gap_on_a_mesh_that_misses_the_band_edges_eV": 0.3}}, {"height_ang": 3.46, "r2SCAN": {"without_the_guest": {"stacking": "hexagonal", "neighbours_ang": "3 Si at 1.883, 1 Si at 1.893"}, "neighbours_ang": "3 Si at 1.853", "move_off_the_site_ang": 0.3, "bader_charge_e": -1.7, "gap_on_a_mesh_that_misses_the_band_edges_eV": 0.24}}, {"height_ang": -4.09, "r2SCAN": {"without_the_guest": {"stacking": "cubic", "neighbours_ang": "3 Si at 1.883, 1 Si at 1.888"}, "neighbours_ang": "1 Si at 1.866, 1 Si at 1.872, 1 Si at 1.880", "move_off_the_site_ang": 0.29, "bader_charge_e": -1.7, "gap_on_a_mesh_that_misses_the_band_edges_eV": 0.42}}, {"height_ang": 13.52, "role": "the reference", "stands_at_eV": 0.0, "r2SCAN": {"without_the_guest": {"stacking": "cubic", "neighbours_ang": "4 Si at 1.885"}, "neighbours_ang": "2 Si at 1.675", "move_off_the_site_ang": 0.71, "bader_charge_e": -1.7, "gap_on_a_mesh_that_misses_the_band_edges_eV": 1.33}}, {"height_ang": -14.15, "r2SCAN": {"without_the_guest": {"stacking": "hexagonal", "neighbours_ang": "3 Si at 1.883, 1 Si at 1.892"}, "neighbours_ang": "1 Si at 1.721, 1 Si at 1.753, 1 Si at 1.972", "move_off_the_site_ang": 0.72, "bader_charge_e": -1.7, "gap_on_a_mesh_that_misses_the_band_edges_eV": 0.96}}], "relaxation_volume_at_the_reference_from_the_cell's_pressure_r2SCAN_ang3": 2.7, "clean_fault_r2SCAN": {"energy_mJ_per_m2": -3.8, "expansion_along_the_normal_ang": -0.014, "volume_for_each_site_ang3": 10.31}, "perfect_crystal_r2SCAN": {"space_group": "P6_3mc (186)", "unstrained_cell_to_which_the_indices_refer": {"a_ang": 3.076, "b_ang": 3.076, "c_ang": 10.071, "alpha": 90.0, "beta": 90.0, "gamma": 120.0}, "bulk_modulus_at_fixed_shape_and_sites_GPa": 228, "unstrained_gap_on_its_own_denser_mesh_eV": 2.61}, "structures_r2SCAN": {"about": "The atoms are those nearest the guest, in Å from it, with z along the fault's normal.", "cell_ang": [[9.228, -5.328, 0.0], [0.0, 10.655, 0.0], [-1.538, -0.888, 30.199]], "at_a_height_of_0.94_ang": ["O 0.000 0.000 0.000", "Si 1.583 0.915 0.408", "Si -0.001 -1.831 0.406", "Si -1.588 0.917 0.407", "Si -0.003 0.000 -2.630", "C -0.002 -1.774 2.267", "C 1.534 0.887 2.267", "C -1.538 0.887 2.267", "Si -0.002 0.000 2.901", "C 3.044 -0.002 -0.275", "C 1.519 2.638 -0.275", "C 1.523 -2.637 -0.275", "C -1.527 -2.636 -0.275", "C -3.048 -0.003 -0.275", "C -1.523 2.640 -0.275", "C 1.577 -0.912 -2.813", "C -0.002 1.824 -2.813", "C -1.582 -0.912 -2.812"], "at_the_reference": ["O 0.000 0.000 0.000", "Si -0.005 0.434 -1.617", "Si -0.006 -1.364 0.975", "Si 1.378 1.587 1.151", "Si -1.395 1.589 1.153", "C 1.563 -2.149 0.402", "C 1.563 -0.365 -2.157", "C -1.575 -2.147 0.402", "C -1.574 -0.365 -2.156", "Si 1.548 -2.130 -1.490", "Si -1.560 -2.129 -1.490", "C 2.951 0.599 0.436", "C -0.006 2.274 -2.040", "C -2.964 0.599 0.436", "C -0.007 -1.163 2.869", "Si 3.043 0.564 -1.458", "Si -3.056 0.564 -1.458", "Si 3.048 -1.190 1.052", "Si -3.061 -1.189 1.053"]}, "notes_on_the_results": {"doubts": ["The lowest form found isn't the same at every site, so a lower one may have been missed at some.", "Every method takes the structures that r²SCAN prefers. At one or more sites, HSE06 probably prefers another form, so from its own lowest structures its energies would differ.", "The guest or a neighbour lies off its site at the reference, and some sites have another form or direction, which feels its images differently. In five such cases, our DFT code's r²SCAN energies in a cell with twice the sites differed by 0.01 to 0.04 eV (2 to 28%) at the main site, and by up to 0.09 eV at others."]}, "run_times": ["r²SCAN relaxation of the perfect crystal, in VASP (8 atoms): 614 s on 16 vCPUs (AMD EPYC).", "r²SCAN relaxation of a fault, with single points of it and of the perfect crystal, in VASP (24 atoms): 585 s on 32 vCPUs (AMD EPYC).", "a search of a guest's sites and forms on the learned potential PET-MAD (288 atoms): 222 s on 16 vCPUs (AMD EPYC).", "r²SCAN runs of the wide cell without a guest, in VASP, 2 runs (288 atoms): 1,074 to 6,563 s each on 32 vCPUs (AMD EPYC).", "r²SCAN relaxation and single point of a guest at one site, in VASP, 42 runs (288 atoms): 7,036 to 33,523 s each on 32 vCPUs (AMD EPYC, Intel Xeon).", "HSE06 single points on r²SCAN's structures, in VASP, 4 runs (288 atoms): 2,104 to 3,088 s each on 32 vCPUs (AMD EPYC, Intel Xeon).", "PBEsol search for the perfect crystal's volume, in VASP (8 atoms): 41 s on 16 vCPUs (AMD EPYC).", "PBEsol single points on r²SCAN's structures, in VASP, 4 runs (288 atoms): 479 to 2,039 s each on 32 vCPUs (AMD EPYC, Intel Xeon)."]}